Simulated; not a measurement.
{"property": "ideal shear strength", "host": "RuAl2", "host_structure": "C54", "load": "shear on (0 1 1) along [0 1 -1]", "series": ["Ideal strengths of C54 RuAl2", "The ideal strength of C54 crystals in shear on (0 1 1) along [0 1 -1]"], "definition": "The crystal's (0 1 1) planes, whose normal is z, are sheared evenly towards [0 1 -1], which is x, with its atoms and the other five stresses relaxed. The ideal strength is the first peak of the true stress against the engineering strain, along a path that keeps the cell's periodicity and the symmetry that the load leaves. It is an upper bound for a crystal with no defects, and real ones usually fail far below it.", "method": "r²SCAN, PBEsol and RPBE each relaxed the crystal and followed its own path, in VASP 6.6.1 (a patched build), in a cell of 6 atoms with 1,296 k-points and Gaussian smearing of 0.1 eV. All values are from plane waves to 600 eV and the PAW datasets Ru_sv_GW and Al. Stresses were corrected for the basis's Pulay stress. An optimiser of ours relaxed whatever the load's symmetry leaves free, until what was left should change the stress by about 1% or 0.02 GPa, though a point, even the peak, can be some 6% high where the crystal is about to give way. The highest point was then nudged, within that symmetry, and relaxed again more tightly. A fall of under 2% or 0.03 GPa isn't counted as a peak. The peak is the highest calculated point, so its strain can be off by half a step, and its stress can be about 2% low. HSE06 is a single point at r²SCAN's peak, on 32 k-points. Its stress is the slope of its energy along that path, with r²SCAN's change to the finer mesh added, so it only estimates its own peak. The runs had no spin, and at the highest stress a start from parallel moments found no lower state. r²SCAN's path was tested near its highest stress, and further back if it was unstable there. The test took the phonons by finite displacements (Phonopy), at the 6 wavevectors of a supercell of 36 atoms with 36 k-points, and long waves in every direction from the elastic constants under that stress. It misses instabilities at other wavevectors, and any that has healed by that strain. Wavevectors are in the conventional cell's reciprocal vectors. A long wave's stiffness isn't given where a phonon at Γ is imaginary. Gaps are those on the k-mesh. There is no spin–orbit coupling, zero-point motion or temperature.", "known_errors": "On the cases calculated so far, the main method missed its check against published measurements, most of them taken from abstracts or at second hand: a crystal's lowest limit in shear differed from the stress at an indenter's first pop-in by 38% (1.9 GPa) at the median of 22 crystals, and was the higher in 12, and the order was right in 83% of the pairs whose measurements differ by over 30%. In a sample of cases, a finer k-mesh with less smearing moved most peaks by under 1%, but several metals' by up to 7%. Where a curve pauses, the mesh can also decide whether that pause counts as the first peak, and so change the value severalfold. Single points in a second code, our DFT code, on the same structures gave most peak stresses within 2%, and all over 1 GPa within 6%. Where PBEsol's peak was estimated in the same way as HSE06's, as a test, it missed that functional's own by 1% at the median, but by over 10% in a few cases.", "peak_stress_GPa": {"r2SCAN": 23.1, "PBEsol": 21.2, "RPBE": 19.0, "HSE06": 21.5}, "agreement": "The methods span 4.1 GPa, or 19% of their mean size.", "strain_at_the_peak_percent": {"r2SCAN": 28.0, "PBEsol": 26.2, "RPBE": 26.0}, "how_the_path_ends": {"r2SCAN, PBEsol and RPBE": "The stress passes through a smooth peak."}, "earlier_instability": "In r²SCAN the path becomes unstable at about 17.1% strain and 19.5 GPa, which is 84% of its highest stress, by a soft phonon at Γ. Beyond that the crystal would leave this path. It may fail there, or turn into a less symmetric form that carries more, which wasn't followed.", "peak_stress_over_modulus_under_this_load_r2SCAN": 0.171, "unstrained_crystal": {"space_group": "Fddd (70)", "conventional_cell_to_which_the_indices_refer": {"r2SCAN": {"a_ang": 7.974, "b_ang": 4.703, "c_ang": 8.778}, "PBEsol": {"a_ang": 7.978, "b_ang": 4.703, "c_ang": 8.773}, "RPBE": {"a_ang": 8.1, "b_ang": 4.763, "c_ang": 8.883}}, "modulus_under_this_load_from_the_elastic_constants_r2SCAN_GPa": 135, "the_same_from_a_parabola_through_the_path's_first_three_points_r2SCAN_GPa": 135, "structure_r2SCAN": {"cell_ang": [[3.869, -3.987, -2.073], [4.979, 0.0, 0.0], [1.11, -3.987, 2.073]], "atoms_ang": ["Ru 0.000 0.000 0.000", "Ru 7.469 -5.981 0.000", "Al 4.979 -2.624 0.000", "Al 4.979 -5.350 0.000", "Al 2.490 -3.356 0.000", "Al 2.490 -0.631 0.000"]}}, "path_r2SCAN": {"columns": ["strain_percent", "stress_GPa", "energy_meV_per_atom", "volume_change_percent", "strain_along_z_percent", "the_Ru–Al_bond_that_stretches_most_ang", "gap_eV"], "rows": ["0.0 | 0.0 | 0.0 | 0.0 | 0.0 | 2.718 | 0.17", "1.4 | 1.89 | 1.1 | 0.1 | 0.0 | 2.735 | 0.22", "3.5 | 4.7 | 7.1 | 0.2 | 0.1 | 2.763 | 0.29", "7.0 | 9.2 | 28.0 | 0.6 | 0.3 | 2.813 | 0.38", "10.5 | 13.3 | 62.1 | 1.2 | 0.8 | 2.866 | 0.42", "14.0 | 16.9 | 107.9 | 2.0 | 1.5 | 2.923 | 0.45", "17.5 | 19.8 | 163.7 | 3.1 | 2.4 | 2.984 | 0.44", "21.0 | 21.8 | 227.4 | 4.3 | 3.6 | 3.047 | 0.42", "24.5 | 22.9 | 296.4 | 5.8 | 4.9 | 3.114 | 0.39", "28.0 | 23.1 | 368.1 | 7.5 | 6.3 | 3.186 | 0.31", "31.5 | 22.4 | 439.8 | 9.4 | 7.7 | 3.261 | 0.23"]}, "tests_of_stability_r2SCAN": {"columns": ["strain_percent", "lowest_phonon", "stiffness_of_the_softest_long_wave_GPa"], "rows": ["14.0 | 1.86 THz at q = (1, 0, 0) | 36.9", "17.5 | 0.65i THz at Γ | –", "21.0 | 2.11i THz at Γ | –", "24.5 | 2.85i THz at Γ | –"]}, "path_PBEsol_strain_percent_and_stress_GPa": "0.0 0.01; 1.4 1.8; 3.5 4.47; 7.0 8.73; 10.5 12.6; 14.0 15.9; 17.5 18.5; 21.0 20.2; 24.5 21.1; 26.2 21.2; 28.0 21.1; 31.5 20.3", "path_RPBE_strain_percent_and_stress_GPa": "0.0 0.0; 1.4 1.62; 3.5 4.03; 7.0 7.87; 10.5 11.4; 14.0 14.3; 17.5 16.6; 21.0 18.2; 24.5 18.9; 26.0 19.0; 28.0 18.9; 31.5 18.1", "at_the_highest_stress_r2SCAN": {"space_group": "C2/c (15)", "stresses_xx_yy_zz_yz_xz_xy_GPa_tension_positive": [0.0, -0.01, 0.02, 0.0, 23.1, 0.0], "bonds_in_the_cell_with_their_lengths_unstrained_and_here_ang": ["4 Ru–Al: 2.72 to 3.19", "4 Ru–Al: 2.72 to 3.14", "2 Al–Al: 2.73 to 3.06", "4 Al–Al: 2.67 to 2.95", "2 Al–Al: 2.60 to 2.63", "2 Al–Al: 2.60 to 2.60", "2 Ru–Al: 2.62 to 2.59", "4 Ru–Al: 2.57 to 2.50", "2 Ru–Al: 2.62 to 2.50", "4 Ru–Al: 2.57 to 2.41"], "structure": {"cell_ang": [[3.246, -4.078, -2.202], [4.925, 0.0, 0.0], [1.679, -4.078, 2.202]], "atoms_ang": ["Ru 0.000 -0.009 0.000", "Ru 7.387 -6.108 0.000", "Al 4.925 -2.600 0.000", "Al 4.925 -5.663 0.000", "Al 2.462 -3.517 0.000", "Al 2.462 -0.453 0.000"]}}, "gaps_there_on_HSE06's_mesh_eV": {"HSE06": 0.6, "r2SCAN": 0.32}, "run_times": ["r²SCAN relaxation of the crystal, in VASP (6 atoms): 1,111 s on 16 vCPUs (AMD EPYC).", "r²SCAN relaxations along the path, in VASP, 3 runs (6 atoms): 928 to 1,464 s each on 16 vCPUs (AMD EPYC).", "r²SCAN single point at the peak, and a trial of moments, in VASP (6 atoms): 778 s on 16 vCPUs (AMD EPYC).", "HSE06 single point at the peak, in VASP (6 atoms): 310 s on 32 vCPUs (AMD EPYC).", "r²SCAN single point at the peak, in VASP (6 atoms): 54 s on 16 vCPUs (AMD EPYC).", "r²SCAN phonons and stiffness of the unstrained crystal, in VASP (36 atoms): 3,936 s on 32 vCPUs (AMD EPYC).", "r²SCAN phonons and stiffness of the strained crystal, in VASP, 4 runs (36 atoms): 3,365 to 3,704 s each on 32 vCPUs (AMD EPYC).", "PBEsol relaxation of the crystal, in VASP (6 atoms): 169 s on 16 vCPUs (AMD EPYC).", "PBEsol relaxations along the path, in VASP, 2 runs (6 atoms): 247 to 1,276 s each on 16 vCPUs (AMD EPYC).", "RPBE relaxation of the crystal, in VASP (6 atoms): 170 s on 16 vCPUs (AMD EPYC).", "RPBE relaxations along the path, in VASP (6 atoms): 1,326 s on 16 vCPUs (AMD EPYC)."]}